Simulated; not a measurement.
{"formula": "Rb2CmNb2O7", "space_group": "Cmcm", "property": "orbital make-up of the electronic states", "method": {"name": "r²SCAN, with Löwdin's projections of the states", "program": "our DFT code", "known_error": "In our tests on 61 crystals, our DFT code and VASP agreed within 0.05 eV on a centre and 1 point on a share nine times in ten, but another choice of orbitals often changes a share by 10 to 60% of itself, and typically moves a centre by 0.1 eV, or by 0.3 for an early metal's d and 0.7 for a metal's p."}, "notes": ["Our DFT code projects the states on free atoms' orbitals, made orthogonal by Löwdin's method, and our own script averages over energy, so counts and shares are approximate.", "A shell's centre is the mean energy of the middle 80% of its filled states, over all its element's atoms, and its marks are the means around their 10% and 90% points. Its count includes its share of the bonds, so a formally empty shell has one too.", "What a shell has below the lowest energy that is counted, as in the 2s bands of N, O and F, is left out, so its count can be short.", "Energies are from the Fermi level, and states are counted down to −12 eV, or −17 for Rb 4p. A shell may have gaps between its marks, so its centre is a mean and needn't be a level. Weight in a distant band can pull a mark far out, and the centre too.", "In reality the 5f states of Cm are much changed by spin–orbit coupling and by correlation, which are left out, so their figures are only a rough guide.", "Densities of states are of both spins, and are converged to about 5%, except beside narrow peaks and in dips. Those at the Fermi level are averaged over about 0.1 eV, so beside a steep edge they take in its tail.", "The empty d shell of Rb isn't projected on, though those of Ca, Sr and Ba are. So the other atoms' figures take in part of that weight, and can read up to about a fifth higher than they would beside one of those three.", "The rest of the states lies in shells that aren't named, such as most elements' outer s, or in no orbital, as between the atoms. Most metals' empty p shells aren't projected on, so their neighbours' counts and shares take in part of that weight.", "The d shell of Cm is wide enough to take in part of the neighbours' states, so its weight in the filled states and at the Fermi level can be too high.", "These states are calculated without spin–orbit coupling, which would split Rb 4p.", "The remaining notes are on the crystal's structure and ground state.", "Nearly all the compounds of Cm from which the hull is built are copies of like elements' compounds, so a missing competing phase is likelier than usual.", "Without a U, r²SCAN can turn an insulating oxide or halide with moments into a metal.", "r²SCAN can choose the wrong magnetic order in a metal."], "structure": {"cell": {"a": 22.467, "b": 5.669, "c": 5.647}, "sites": [["Rb", "8g", 0.193, 0.226, 0.25], ["Cm", "4c", 0, 0.2461, 0.25], ["Nb", "8g", 0.0925, 0.75, 0.25], ["O", "4c", 0, 0.8276, 0.25], ["O", "8e", 0.0913, 0, 0], ["O", "8e", 0.4326, 0, 0], ["O", "8g", 0.174, 0.7092, 0.25]], "relaxed_in": "r²SCAN", "starting_structure": "a guess, made by putting other elements into another crystal's structure, with its cell estimated from like compounds, by learned potentials and a fit to DFT's volumes"}, "values": {"filled_shells": {"Rb 4p": {"electrons_per_atom": 5.9, "centre_eV": -13.13, "lower_mark_eV": -13.5, "upper_mark_eV": -12.9}, "Cm 6d": {"electrons_per_atom": 1.1, "centre_eV": -6.46, "lower_mark_eV": -8.1, "upper_mark_eV": -4.4}, "Cm 5f": {"electrons_per_atom": 7.1, "centre_eV": -4.44, "lower_mark_eV": -5.5, "upper_mark_eV": -3.8}, "Nb 4d": {"electrons_per_atom": 2.7, "centre_eV": -6.49, "lower_mark_eV": -8.3, "upper_mark_eV": -1.3}, "O 2p": {"electrons_per_atom": 4.9, "centre_eV": -5.82, "lower_mark_eV": -7.9, "upper_mark_eV": -4.2}}, "states_at_the_fermi_level_per_eV_per_atom": 0.079, "mean_states_per_eV_per_atom_in_ranges_from_the_fermi_level": {"−1.5 to 0 eV": 0.056, "−0.3 to 0 eV": 0.064, "0 to 0.3 eV": 0.15, "0 to 1.5 eV": 0.88}, "shares_at_the_fermi_level_percent": {"Nb 4d": 72, "O 2p": 15, "Cm 5f": 8, "Cm 6d": 2, "the rest": 3}, "states_at_the_fermi_level_per_eV_per_atom_of_its_element": {"Cm 6d": 0.02, "Cm 5f": 0.077, "Nb 4d": 0.34, "O 2p": 0.021}}, "ground_state": {"method": "r²SCAN", "program": "our DFT code", "energy_above_hull_meV_per_atom": 2, "magnetic_order": "antiferromagnetic"}, "notes_on_the_results": {"notes": ["Within 1.5 eV of the Fermi level the density of states, per eV and atom and averaged over about 0.1 eV, is highest (1.59) at +0.80 eV. Unaveraged, it is under 0.002, as in a gap or a very light band, from about −3.58 to −1.23 eV.", "The remaining notes are on the crystal's structure and ground state.", "The ground state's Fermi level lies about 1.2 eV above a gap of about 2.4 eV, with 4 electrons between them for every 48 atoms."]}, "run_times": {"this_property": ["Our DFT code, r²SCAN single point with density of states (48 atoms, 100 k-points, 486-point k-mesh for the density of states, spin-polarised): 24 min on 16 vCPUs (Intel Xeon)."]}}